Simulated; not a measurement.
{"formula": "Sr2LaRuO6", "space_group": "C2/m", "property": "Bader charges", "method": {"name": "r²SCAN, with Bader's analysis of the density", "program": "our DFT code", "known_error": "In our tests on over 100 crystals, our DFT code's and VASP's mean charges of an element differed by 0.01 e in the median, and by about 0.3 e at most, in perchlorates, where our DFT code's match a calculation with all the electrons."}, "notes": ["A Bader charge is not an oxidation state: in a salt it's usually smaller, and in an alloy it also counts how the atoms share the space.", "Our own script averages the atoms' charges, and gives any maximum of the density on a bond between two like atoms of a non-metal or metalloid to those atoms.", "The remaining notes are on the crystal's structure and ground state.", "r²SCAN can choose the wrong magnetic order, or give one to a crystal that really has none."], "caution": "The crystal's structure or ground state is in some doubt; see the notes after the results.", "values": {"mean_charges_e": {"Sr": 1.62, "La": 2.07, "Ru": 2.15, "O": -1.24}, "mean_basin_volumes_Å3": {"Sr": 17.3, "La": 17.8, "Ru": 9.8, "O": 14.2}}, "structure": {"cell": {"a": 10.075, "b": 5.885, "c": 5.99, "beta": 123.88}, "sites": [["Sr", "4i", 0.2434, 0, 0.7245], ["La", "2a", 0, 0, 0], ["Ru", "2d", 0, 0.5, 0.5], ["O", "4i", 0.2786, 0, 0.1803], ["O", "8j", 0.0572, 0.2672, 0.3345]], "relaxed_in": "r²SCAN", "starting_structure": "a guess, made by putting other elements into a structure that a learned potential had relaxed, and scaling its cell"}, "ground_state": {"method": "r²SCAN", "program": "our DFT code", "energy_above_hull_meV_per_atom": 36, "magnetic_order": "antiferromagnetic"}, "notes_on_the_results": {"notes": ["The remaining notes are on the crystal's structure and ground state.", "Another structure of this formula, one built by analogy with a form of Sr₂GdRuO₆, in space group P2_1/c, lies 11 meV per atom below the crystal.", "Without a U, the gap in r²SCAN of a compound with moments on an open d shell can be several times too narrow.", "The ground state leaves out spin–orbit coupling, which is strong on Ru, and can change or remove the moments, and with them the order and any gap."]}, "run_times": {"this_property": ["Our DFT code, r²SCAN single point with Bader charges (20 atoms, 140 k-points, spin-polarised): 49 s on 16 vCPUs (AMD EPYC)."]}}